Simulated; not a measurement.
{"material": "P6₃/mmc Ho(10-10) on I-42d CaGeN₂(100)", "family": "metals on semiconductors and insulators", "design": {"substrate": "CaGeN2", "film": "Ho", "fit": 1}, "method": "One abrupt interface between two stoichiometric slabs in vacuum, at 0 K, with the film strained to the substrate. Indices are on the axes of each space group's standard setting. Each crystal was relaxed beforehand in r²SCAN+rVV10 in VASP. The learned potential PET-MAD ranked its faces and endings, and with D3 chose the arrangement, and but for magnetic metals and some other magnets set the film's thinning and inner displacements and each slab's far face, which DFT holds as they are. r²SCAN+rVV10 in our DFT code (PAW, 480 eV, dipole correction) relaxed up to 6 Å on each side of the interface, and the same atoms of each slab alone, for up to three pairs of endings. The values are those of the pair with the highest work of separation less the cost of its two cuts, which is the potential's less what the bare slabs gain in DFT. Band edges are those of the unstrained bulk crystals in HSE06, plus any spin–orbit shift from r²SCAN in VASP, lined up by the atoms' potentials in each slab's middle, and followed to the interface along any field there.", "check_against_measurements": {"summary": "The barriers were compared with published measurements on 249 pairs, whatever face was measured and with a pair's two barriers related by its measured gap, and were 0.45 eV off for electrons and 0.53 for holes (root mean square), with the largest misses on wide gaps. Their differences between two substrates under one metal beat predicting none, though for electrons only narrowly without the gaps of over 5 eV, but those between two metals on one substrate didn't: they were 0.44 eV off against 0.38, though 70% of those measured at 0.2 eV or more had the right sign. The works were compared with those of 62 pairs, mostly from liquid drops on ceramics or glass and then raised by 28% (the median by which the solid metals' calculated surface energies exceed their liquids' measured surface tensions), and were 0.76 J/m² too high on average, most of all on nitrides, SiC and diamond, and their differences were worse than predicting none (1.04 against 0.54 J/m²). The dipole is unchecked. Where two metals' barriers were calculated to differ by 0.65 eV or more, the measured difference was typically a third of that, so a ranking of metals is the calculation's, and may not hold in real contacts. The 25 electron barriers that were calculated at 0.6 eV or less, with 1.5 eV or more for holes, were 0.5 eV too low on average. About a fifth of the library was added after this comparison: most of its magnets, ordered alloys and semimetals, every crystal of over 24 atoms, and those with Pr, Nd or a noble gas. Eleven electron barriers with those metals, seven of them Cr's, were then 0.77 eV off, or 0.43 without Cr on BN, which was 2.2 eV too low. Three more were stopped unfinished.", "properties": {"electron barrier": {"bar": "missed, with an error in a change of substrate of 0.63 eV, against a bar of 0.40 and 1.31 for predicting no change", "least_change_taken_as_resolved": "0.65 eV"}, "hole barrier": {"bar": "missed, with an error in a change of substrate of 0.80 eV, against a bar of 0.40 and 1.71 for predicting no change", "least_change_taken_as_resolved": "0.8 eV"}}, "failed": {"a barrier's change between two metals on one substrate": "an error of 0.44 eV, against a bar of 0.40 and 0.38 for predicting no change", "work of separation": "an error in a change of 1.04 J/m², against a bar of 0.45 and 0.54 for predicting no change"}}, "known_limit": "Against measurements of liquid metals on crystals with a gap, this method's works of separation did worse than predicting no change. They are those of ideal, clean faces, and can be many times the measured ones, above all on diamond, SiC and nitrides. Where our DFT code holds a lanthanide's 4f shell in the core, it uses pslibrary's PAW files with an added f projector. That projector was set by agreement with VASP, so a repeat in VASP isn't wholly independent.", "warnings": ["The 4f electrons of Ho are held in the core, as for a trivalent atom, by pslibrary's PAW files with an added f projector that was set by agreement with VASP.", "Nothing tests how far the two crystals would react in time, or whether this interface could be grown. Other faces, endings or oxygen contents can give very different values."], "caution": "Some of these results are doubtful; see the notes after them.", "substrate": {"formula": "CaGeN2", "space_group": "I-42d", "lattice_lengths_A": [5.435, 5.435, 7.067], "face": "(100)", "cells_in_the_ending": 1, "outer_planes_before_relaxing": "N, N at 0.4 Å, Ca₂Ge₂ at 1.8 Å, N at 2.7 Å (the cut goes through a plane of N₂, and leaves it partly filled, with N)", "on_the_relaxed_bare_face": "each element's outermost atom lies at a depth of 0.0 Å for N, 3.4 Å for Ge and 3.6 Å for Ca", "hse06_gap_eV": 4.01, "r2scan_rvv10_gap_without_spin_orbit_coupling_eV": 3.28, "spin_orbit_coupling_included": true, "bare_ionisation_energy_eV": 5.2, "bare_electron_affinity_eV": 1.19}, "film": {"formula": "Ho", "space_group": "P6_3/mmc", "lattice_lengths_A": [3.595, 3.595, 5.544], "face": "(10-10)", "cells_in_the_ending": 1, "outer_planes_before_relaxing": "Ho, Ho at 1.0 Å", "note": "The lattice lengths are the unstrained crystal's, and the bare levels the strained film's.", "bare_work_function_eV": 3.52}, "fit": "2 cells of Ho(10-10) on 1 of CaGeN₂(100), with [0001] along [010], in 38.4 Å² and 72 atoms; the film is strained by −1.7% and −2.0% in the plane and +1.1% along its normal", "values": {"electron_barrier_eV": 1.67, "hole_barrier_eV": 2.34, "work_of_separation_J_per_m2": 3.86, "shortest_distance_across_A": 2.11, "interface_dipole_eV": 0.66}, "standard_errors": {}, "definitions": {"electron_barrier_eV": "The substrate's conduction edge less the Fermi level.", "hole_barrier_eV": "The Fermi level less the substrate's valence edge.", "work_of_separation_J_per_m2": "The energy to part the interface into two relaxed slabs, with the film still strained.", "shortest_distance_across_A": "The shortest distance between an atom of the substrate and one of the film.", "interface_dipole_eV": "How far joining raises the film's levels against the substrate's, from where a common vacuum level puts them."}, "search": ["the learned potential PET-MAD, with D3's dispersion, relaxed 32 placings of 2 pairs of endings, and has a work of separation of 3.98 J/m² for this one", "CaGeN₂ ends, before relaxing and in one cell of its face, in N, N at 0.4 Å, Ca₂Ge₂ at 1.8 Å, N at 2.7 Å (the cut goes through a plane of N₂, and leaves it partly filled, with N)", "Ho ends, before relaxing and in one cell of its face, in Ho, Ho at 1.0 Å", "the potential has no spin, and was given Y in place of Ho"], "other_endings": ["in the same DFT with CaGeN₂ ending in N, N at 0.4 Å, Ca₂Ge₂ at 1.4 Å, N at 2.3 Å (the cut goes through a plane of N₂, and leaves it partly filled, with N), which ranks 0.53 J/m² behind: electron barrier 1.44 eV, hole barrier 2.57 eV, dipole −0.13 eV and work of separation 3.20 J/m², with a bare ionisation energy of 6.21 eV for CaGeN₂ and Ho–N nearest across (its joined cell's furthest atom, of N, moved 0.61 Å; less sure, for states deep in a bare slab's gap)"], "bonding": "shortest distance across 2.11 Å (Ho–N, the film's atom first); contacts within 1.17 times their covalent radii and 0.7 Å of both atoms' shortest: Ho–N 18.2 per nm² at 2.11–2.31 Å", "structure": {"cell_A": [[5.435, 0.0, 0.0], [0.0, 7.067, 0.0], [0.0, 0.0, 44.8]], "symbols": "N N Ca Ca Ge Ge N N N N Ca Ca Ge Ge N N N N Ca Ca Ge Ge N N N N Ca Ca Ge Ge N N N N Ca Ca Ge Ge N N N N Ca Ca Ge Ge N N N N Ca Ca Ge Ge N N Ho Ho Ho Ho Ho Ho Ho Ho Ho Ho Ho Ho Ho Ho Ho Ho", "substrate_atoms": 56, "positions_from_the_learned_potential_A": [[1.87, 6.69, 6.8], [2.94, 0.12, 7.04], [5.25, 0.2, 8.09], [2.71, 4.98, 8.26], [0.01, 3.68, 8.2], [2.55, 1.91, 8.24], [4.14, 2.55, 9.01], [0.96, 4.19, 9.76], [1.76, 0.92, 9.6], [4.09, 6.13, 9.95], [2.8, 3.4, 11.03], [0.06, 1.82, 10.92], [2.74, 7.06, 10.9], [0.03, 5.29, 10.95], [1.38, 6.21, 11.86], [3.66, 0.94, 12.24], [4.52, 4.46, 12.32], [1.36, 2.65, 12.73], [0.0, 0.0, 13.66], [2.72, 5.3, 13.66], [0.0, 3.53, 13.66], [2.72, 1.77, 13.66], [4.08, 2.65, 14.59], [0.93, 4.42, 15.02], [1.79, 0.88, 15.02], [4.08, 6.18, 15.45], [2.72, 3.53, 16.38], [0.0, 1.77, 16.38], [2.72, 0.0, 16.38], [0.0, 5.3, 16.38], [1.36, 6.18, 17.31], [3.65, 0.88, 17.74], [4.51, 4.42, 17.74], [1.36, 2.65, 18.17], [0.0, 0.0, 19.09], [2.72, 5.3, 19.09], [0.0, 3.53, 19.09], [2.72, 1.77, 19.09], [4.08, 2.65, 20.02], [0.92, 4.4, 20.5], [1.75, 0.95, 20.46], [4.01, 6.15, 20.89], [2.73, 3.3, 21.76], [0.02, 1.91, 21.88], [2.67, 0.03, 21.77], [5.38, 5.31, 21.82], [1.22, 6.34, 22.73], [3.6, 1.07, 23.0], [4.47, 4.3, 23.11], [1.33, 2.75, 23.91], [5.38, 0.3, 24.67], [2.51, 5.07, 24.17], [5.24, 3.68, 24.81], [2.72, 1.57, 24.56], [0.25, 7.06, 27.02], [2.95, 5.05, 27.95], [5.34, 3.29, 38.0], [2.63, 1.52, 36.82], [5.35, 5.06, 34.85], [2.63, 3.29, 33.72], [5.34, 3.31, 31.66], [2.6, 1.54, 30.57], [5.23, 5.09, 27.81], [2.52, 3.25, 26.9], [5.34, 6.83, 38.0], [2.63, 5.06, 36.82], [5.35, 1.53, 34.85], [2.63, 6.83, 33.72], [5.34, 6.82, 31.62], [2.63, 5.04, 30.19], [5.3, 1.51, 28.53], [2.5, 7.01, 27.14]], "relaxed_positions_A": [[1.87, 6.69, 6.8], [2.94, 0.12, 7.04], [5.25, 0.2, 8.09], [2.71, 4.98, 8.26], [0.01, 3.68, 8.2], [2.55, 1.91, 8.24], [4.14, 2.55, 9.01], [0.96, 4.19, 9.76], [1.76, 0.92, 9.6], [4.09, 6.13, 9.95], [2.8, 3.4, 11.03], [0.06, 1.82, 10.92], [2.74, 7.06, 10.9], [0.03, 5.29, 10.95], [1.38, 6.21, 11.86], [3.66, 0.94, 12.24], [4.52, 4.46, 12.32], [1.36, 2.65, 12.73], [0.0, 0.0, 13.66], [2.72, 5.3, 13.66], [0.0, 3.53, 13.66], [2.72, 1.77, 13.66], [4.08, 2.65, 14.59], [0.93, 4.42, 15.02], [1.79, 0.88, 15.02], [4.08, 6.18, 15.45], [2.72, 3.53, 16.38], [0.0, 1.77, 16.38], [2.72, 0.0, 16.38], [0.0, 5.3, 16.38], [1.36, 6.18, 17.31], [3.65, 0.88, 17.74], [4.51, 4.42, 17.74], [1.36, 2.65, 18.17], [0.0, 0.0, 19.09], [2.72, 5.3, 19.09], [0.0, 3.53, 19.09], [2.72, 1.77, 19.09], [4.08, 2.65, 20.02], [0.92, 4.41, 20.49], [1.75, 0.95, 20.46], [4.01, 6.16, 20.87], [2.72, 3.28, 21.77], [0.01, 1.93, 21.89], [2.67, 0.02, 21.77], [5.37, 5.3, 21.83], [1.23, 6.32, 22.74], [3.6, 1.08, 22.99], [4.47, 4.27, 23.1], [1.29, 2.7, 23.93], [5.4, 0.29, 24.65], [2.52, 5.06, 24.19], [5.23, 3.67, 24.82], [2.72, 1.57, 24.56], [0.25, 7.09, 26.97], [2.95, 5.04, 27.92], [5.36, 3.31, 37.74], [2.64, 1.54, 36.56], [5.36, 5.08, 34.59], [2.64, 3.31, 33.46], [5.36, 3.32, 31.49], [2.59, 1.55, 30.41], [5.25, 5.09, 27.74], [2.5, 3.25, 26.88], [5.36, 6.84, 37.74], [2.64, 5.07, 36.56], [5.36, 1.54, 34.59], [2.64, 6.84, 33.46], [5.35, 6.83, 31.42], [2.65, 5.05, 30.13], [5.25, 1.53, 28.42], [2.52, 7.01, 27.14]], "largest_force_eV_per_A": 0.029}, "notes_on_the_results": {"warnings": ["Alone, the slab of CaGeN₂ has states deep in its gap, as a face that isn't fully reconstructed does. Its bare levels, the dipole and the work may therefore be far from a real surface's, and so may the line-up where the crystals hardly bond.", "The joined cell has rearranged, moving an atom of N in CaGeN₂ by 2.3 Å, and another search could end elsewhere.", "The crystals have begun to react or mix, and the values include that. These atoms have lost at least half of their shortest bonds to their own crystal, and are bonded to the other: 1 N of CaGeN₂ (from Ge to Ho) and 1 N of CaGeN₂ (from Ca to Ho).", "Alone, the slab of CaGeN₂ has rearranged, moving an atom of N by 3.7 Å. Its bare levels are that slab's, and the work is measured against it."]}, "run_times": ["structure search with the learned potential PET-MAD and D3 (72 atoms): 300 s on 16 vCPUs (AMD EPYC).", "r²SCAN+rVV10 potentials and edges of a bulk crystal in our DFT code (8 atoms): 5 s on 16 vCPUs (AMD EPYC).", "HSE06 band edges of a bulk crystal in our DFT code (8 atoms): 9 s on 16 vCPUs (Intel Xeon).", "r²SCAN+rVV10 relaxation of a slab in our DFT code, 5 runs (16 to 72 atoms): 28 to 203 s each on 16 vCPUs (AMD EPYC, Intel Xeon).", "r²SCAN+rVV10 single point of a slab in our DFT code, 5 runs (16 to 72 atoms): 22 to 339 s each on 16 vCPUs (AMD EPYC)."]}